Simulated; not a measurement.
{"reaction": "MoOCl4 + CO → MoCl4 + CO2", "what": "Abstraction in the gas: CO takes O from Mo.", "about": "One reaction of two uncharged molecules in the gas. The first is a precursor for atomic layer or chemical vapour deposition, a fragment of one or the product of its earlier exchanges, and the other a co-reactant, etchant, by-product or radical that it may meet. Such reactions run where doses overlap, and are only analogues of those on a surface. The reaction was listed by rule, so the same pair may react faster in another way, and its molecules may never have been made. Each is taken as a monomer, though some, such as BH3 and many of Al's, dimerise. Formulas show which atoms are joined, and no multiple bonds.", "method": {"program": "PySCF 2.15.1, in Gaussian basis sets with density fitting. Elements beyond Kr have scalar-relativistic core potentials, and lighter ones no relativity.", "search": "The learned potential OrbMol-v2 searched each molecule's shapes, conformers and spins. It sought the path from random guesses with the bonds half made, and by drawing the free molecules together, and followed each saddle down on both sides. Isomers of one complex are taken to interconvert freely.", "structures": "The lowest few forms of each molecule and the lowest path's saddles were relaxed in ωB97X-D3(BJ), in def2-TZVP with def2-SVP on C and H. So were that path's intermediates, and the reactants' complex and the deepest one where the potential binds them by over 34 kJ/mol, in one whole spin. That functional also gave the harmonic vibrations (by finite differences), the dipoles, the Mayer bond orders and the Hirshfeld charges, whose free atoms are spherical, spin-restricted Hartree–Fock ones.", "energies": "Single points on those structures in def2-TZVPD, with no counterpoise correction. ωB97M-V is the main method, and each molecule has the spin that is lowest in it. Open shells are unrestricted, and so is a singlet saddle, pair's complex or molecule with a partly filled d shell, where ωB97X-D3(BJ) finds that lower. Those states were tested for stability only in that functional, from which the others start. The d⁰ molecules of Cr, Ru and Os were tested too, unless a doubt says otherwise, but are taken as open shells only where all four functionals prefer that by 8 kJ/mol or more, since exact exchange favours it. Other singlet molecules are restricted and untested. r²SCAN has no exact exchange, and usually puts barriers too low. Spin–orbit coupling is left out, but for the levels of free O, OH and halogen atoms, which are from separate first-order PBE0 runs in our DFT code.", "CCSD(T)": "On restricted Hartree–Fock orbitals with a frozen core, in def2-TZVPP, plus MP2's change on going to def2-QZVPP. It isn't extrapolated to a complete basis. Transition metals' outer s and p shells, and the d shells of Ga to Br and In to I, are correlated in these valence bases with no counterpoise correction, which overbinds their saddles and complexes (by up to 26 kJ/mol, or 39%, in a few tests in MP2).", "thermal_terms": "Ideal gases at 1 bar, of rigid rotors with unscaled harmonic vibrations, each in one conformer. The entropy of modes under about 100 cm⁻¹ is damped by Grimme's formula. All the methods share these terms.", "rates": "Transition-state theory from the free reactants over each saddle, with Eckart's tunnelling. That is in series with their meeting, as hard spheres 5 Å across, and with the products' parting, by detailed balance with such a meeting (or for a single product, with its falling apart at kT/h). They're forward rates, in the limit of high pressure, with any complex in a steady state. An error of 10 kJ/mol changes one eightfold at 300 °C. The shared entropies' error can be tenfold too, and isn't in the spread."}, "known_errors": ["Against measurements on small molecules, ωB97M-V missed three of our five marks. Its reaction enthalpies are off by 7 kJ/mol on average (8%) in 27 cases with no transition metal, which passed, and by 20 (24%) in 14 with one, which missed. Its 16 rates of abstraction are off threefold on average, which passed. Its 12 other rates are off twentyfold, and their changes between like cases by 106%, which missed. The worst are its only two of transition metals: Ti(NMe2)4 with NH3 is ten million times too slow, for no known reason, and Fe(CO)4 with H2, which changes spin, 20,000 times too fast. Its 20 activation energies are off by 7 kJ/mol (42%), which missed. In that order CCSD(T), which lacks that Ti case, is off by 6%, 16%, elevenfold, eightfold and 21%. Four more cases have no calculated rate. Nearly all the rates are of silanes and germanes, and none is of Mo, W, Ru, Rh or Ir, nor of an exchange between centres, a silylation, an addition to an oxo or a transfer of O.", "In 47 random cases with a rate, most of them small, a separate search from other random starts gave one over ten times higher in 1 (2%), by 300,000 times, and over ten times lower in 2.", "DFT refines only the potential's lowest saddle for a stage, unless that fails. "], "molecules": {"MoOCl4": {"spin": "singlet", "reacting_bonds": ["Mo–O 1.63 Å, order 2.14"], "charges_e": ["Mo +0.82"], "dipole_D": 0.01, "symmetry_number": 4}, "CO": {"spin": "singlet", "dipole_D": 0.09, "symmetry_number": 1}, "MoCl4": {"spin": "triplet", "other_spins_over_it_kJ_mol": {"singlet, as one determinant that mixes spins (⟨S²⟩ is 1.00 in ωB97M-V), so the pure spin's gap can be twice this": {"ωB97M-V": 33.9, "PW6B95-D3(BJ)": 32.3, "PBE0-D3(BJ)": 35.2, "r²SCAN-D4": 42.2}}, "charges_e": ["Mo +0.61"], "dipole_D": 0.01, "symmetry_number": 12}, "CO2": {"spin": "singlet", "reacting_bonds": ["C–O 1.16 Å, order 2.11"], "charges_e": ["C +0.35"], "dipole_D": 0.0, "symmetry_number": 2}}, "reaction_enthalpy_at_298_K_kJ_mol": {"ωB97M-V": -113.5, "PW6B95-D3(BJ)": -113.1, "PBE0-D3(BJ)": -124.9, "r²SCAN-D4": -81.1, "CCSD(T)": -59.6, "range": "65.3 kJ/mol, 66% of their mean size", "signs": "agree"}, "of_which_zero_point_kJ_mol": 6.7, "reaction_entropy_at_298_K_J_mol_K": 9.3, "ωB97M-V_reaction_free_energy_at_1_bar_kJ_mol": {"100 °C": -116.5, "200 °C": -116.5, "300 °C": -116.4, "400 °C": -116.1}, "paths": [{"whole_spin": "singlet", "tries": 240, "path": "The lowest that one search found. A lower one may exist.", "another_search": "Those tries were in two searches, and the other's path is 0.9 powers of ten slower at 300 °C in ωB97M-V.", "stages": [{"saddle_between": "the reactants' complex and the products' complex, by descents in DFT", "imaginary_mode_cm-1": "589i", "enthalpy_over_the_free_reactants_at_298_K_kJ_mol": {"ωB97M-V": 163.5, "PW6B95-D3(BJ)": 143.2, "PBE0-D3(BJ)": 127.0, "r²SCAN-D4": 121.5, "CCSD(T)": 164.5, "range": "43.0 kJ/mol, 30% of their mean size", "signs": "agree"}, "of_which_zero_point_kJ_mol": 6.6, "entropy_at_298_K_J_mol_K": -152.3, "parting": ["Mo–O 1.78 Å, order 1.41"], "forming": ["C–O 1.64 Å, order 0.46"], "other_bonds_between_the_two": ["Mo–C 2.01 Å, order 0.72"], "charge_on_the_first_reactants_atoms_e": -0.06, "structure_Å": "Mo 0.00 0.00 0.00; Cl -0.23 -1.13 2.00; Cl 2.20 -0.15 0.52; Cl -1.84 -1.21 -0.68; Cl 0.56 -0.18 -2.18; O -0.15 1.78 0.06; C -1.44 1.12 0.84; O -2.29 1.71 1.34"}]}, {"whole_spin": "triplet", "tries": 280, "path": "The lowest found. A lower one may exist.", "another_search": "Those tries were in two searches, of which the other found no path.", "stages": [{"saddle_between": "the reactants' complex and the products' complex, by descents in DFT", "imaginary_mode_cm-1": "469i", "enthalpy_over_the_free_reactants_at_298_K_kJ_mol": {"ωB97M-V": 226.5, "PW6B95-D3(BJ)": 212.3, "PBE0-D3(BJ)": 204.9, "r²SCAN-D4": 206.8, "CCSD(T)": 253.9, "range": "49.0 kJ/mol, 22% of their mean size", "signs": "agree"}, "of_which_zero_point_kJ_mol": -0.6, "entropy_at_298_K_J_mol_K": -112.7, "parting": ["Mo–O 1.80 Å, order 1.20"], "forming": ["C–O 1.91 Å, order 0.37"], "charge_on_the_first_reactants_atoms_e": -0.14, "spin_on_them": 1.72, "structure_Å": "Mo 0.00 0.00 0.00; Cl -1.25 -0.87 1.76; Cl 0.45 -2.02 -0.81; Cl -1.78 0.99 -0.89; Cl 1.44 1.02 -1.43; O 0.86 0.67 1.43; C 2.39 1.82 1.36; O 2.90 2.29 2.25"}]}], "rates": {"whole_spin": "singlet", "°C": [100, 200, 300, 400], "log10_rate_constant_cm3_per_molecule_and_s": {"ωB97M-V": [-37.2, -32.2, -28.9, -26.6], "PW6B95-D3(BJ)": [-34.3, -30.0, -27.1, -25.0], "PBE0-D3(BJ)": [-32.1, -28.2, -25.6, -23.8], "r²SCAN-D4": [-31.3, -27.6, -25.1, -23.4], "CCSD(T)": [-37.3, -32.3, -29.0, -26.7], "range": [6.0, 4.7, 3.9, 3.3]}, "ωB97M-V_log10_chance_per_collision": [-27.8, -22.9, -19.7, -17.4], "ωB97M-V_limited_at_300_°C_by": "a saddle", "ωB97M-V_tunnelling_factor_at_the_highest_saddle": [1.3, 1.1, 1.1, 1.1]}, "doubts": ["Some of these results are doubtful; see the notes after them."], "notes_on_the_results": {"doubts": ["The rate is the singlet path's, which the products in their lowest spins can reach only by a change of spin. That crossing wasn't calculated, and can make it far slower, unless they can first form in that spin at little cost.", "Only one of the two searches found the lowest saddle, and it found no other near it. So this pair's saddles are easily missed, and a far lower one may exist."]}, "run_times": ["search over shapes, conformers and spins, with the learned potential OrbMol-v2, 4 runs (2 to 6 atoms): 16 to 31 s each on 4 vCPUs (AMD EPYC).", "ωB97X-D3(BJ) relaxations and vibrations, and single points in four functionals, in PySCF (6 atoms): 326 s on 8 vCPUs (AMD EPYC).", "ωB97X-D3(BJ) relaxations and vibrations, and single points in four functionals, in PySCF, 2 runs (2 to 3 atoms): 20 to 24 s each on 4 vCPUs (AMD EPYC).", "ωB97X-D3(BJ) relaxations and vibrations, and single points in four functionals, in PySCF (5 atoms): 1,090 s on 16 vCPUs (AMD EPYC).", "search for a reaction's path, with the learned potential OrbMol-v2, 4 runs (8 atoms): 174 to 266 s each on 16 vCPUs (AMD EPYC, Intel Xeon).", "ωB97X-D3(BJ) saddle search and vibrations, and single points in four functionals, in PySCF, 3 runs (8 atoms): 2,014 to 3,983 s each on 8 vCPUs (AMD EPYC, Intel Xeon).", "CCSD(T) in a triple-zeta basis, and MP2 in that and a quadruple-zeta one, in PySCF, 2 runs (5 to 8 atoms): 1,144 to 2,344 s each on 16 vCPUs (AMD EPYC, Intel Xeon).", "CCSD(T) in a triple-zeta basis, and MP2 in that and a quadruple-zeta one, in PySCF (8 atoms): 8,371 s on 32 vCPUs (AMD EPYC).", "CCSD(T) in a triple-zeta basis, and MP2 in that and a quadruple-zeta one, in PySCF (6 atoms): 504 s on 8 vCPUs (AMD EPYC).", "CCSD(T) in a triple-zeta basis, and MP2 in that and a quadruple-zeta one, in PySCF, 2 runs (2 to 3 atoms): 6 to 12 s each on 4 vCPUs (AMD EPYC)."]}